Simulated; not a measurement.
{"formula": "Ca6Cu3N5", "space_group": "P4_2mc", "property": "Bader charges", "method": {"name": "r²SCAN, with Bader's analysis of the density", "program": "our DFT code", "known_error": "In our tests on over 100 crystals, our DFT code's and VASP's mean charges of an element differed by 0.01 e in the median, and by about 0.3 e at most, in perchlorates, where our DFT code's match a calculation with all the electrons."}, "notes": ["Sites are numbered by element in the order of the structure's list, and are given only where an element's atoms differ by 0.05 e or more.", "A Bader charge is not an oxidation state: in a salt it's usually smaller, and in an alloy it also counts how the atoms share the space.", "Our own script averages the atoms' charges, and gives any maximum of the density on a bond between two like atoms of a non-metal or metalloid to those atoms.", "The remaining notes are on the crystal's structure and ground state.", "The gap in r²SCAN is typically 20 to 30% too narrow, by our tests."], "structure": {"cell": {"a": 8.186, "c": 6.893}, "sites": [["Ca", "2a", 0, 0, 0], ["Ca", "2c", 0, 0.5, 0.0285], ["Ca", "8f", 0.2663, 0.3007, 0.7223], ["Cu", "2b", 0.5, 0.5, 0.4834], ["Cu", "4d", 0.3555, 0, 0.9435], ["N", "2c", 0, 0.5, 0.6535], ["N", "4d", 0.215, 0, 0.7359], ["N", "4e", 0.2795, 0.5, 0.9958]], "relaxed_in": "r²SCAN", "starting_structure": "a guess, made by putting other elements into another crystal's structure, and relaxing or resizing it with learned potentials"}, "values": {"mean_charges_e": {"Ca": 1.43, "Cu": 0.07, "N": -1.76}, "charges_of_unlike_sites_e": {"N1": -1.6, "N2": -1.8, "N3": -1.8}, "mean_basin_volumes_Å3": {"Ca": 13.7, "Cu": 18.4, "N": 18.8}}, "ground_state": {"method": "r²SCAN", "program": "our DFT code", "energy_above_hull_meV_per_atom": 12, "magnetic_order": "none"}, "run_times": {"this_property": ["Our DFT code, r²SCAN single point with Bader charges (28 atoms, 96 k-points): 74 s on 4 vCPUs (AMD EPYC)."]}}